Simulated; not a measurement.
{"series": "On bare CuO(111), one Cu atom takes 2 Cl and then 1 of a neutral base", "what_changes": "the ligand", "about": "These values are gathered from the members' own records, and the series may have further members that aren't given here. A pair of members is compared in the methods that have both. The methods disagree on it if two put it in opposite orders, each by more than any stated margin, and it's otherwise too close to tell if one is within that margin. Signs are counted likewise. A percentage is null where the mean size is within the margin. Agreement between methods doesn't show that they're right.", "quantities": [{"quantity": "the energy to take up the last ligand, in eV", "methods_and_checks": ["A model of a step in thermal atomic layer etching. Materials and reagents are varied systematically, so this pair needn't be a known or workable etch. Each value is the energy of its equation's right side less the left, so a large positive one is a very unfavourable step. What isn't in square brackets is a gas. Each gas is the one written molecule, though some would condense or form dimers, as those of Al and Ga do strongly. Plane-wave PAW DFT, with no zero-point terms. Learned potentials proposed the structures, r²SCAN+rVV10 converged them, and any other method is a single point on those. RPBE has no dispersion term, so can put a state that dispersion binds, as it does a large adsorbed molecule, far too high. This sort of step hasn't been checked against measurements on surfaces. With two or more ligands on the atom, one search alone can miss a far lower form. "], "members": [{"member": "NH₃", "note": "[Cu with 2 Cl, 2 H] + NH₃ → [Cu with 2 Cl and 1 NH₃, 2 H]. With 2 Cl and 1 NH₃, the Cu atom has moved 6.1 Å from its site, and is already partly removed. By a learned potential, the surface with 2 Cl and 1 NH₃ on its Cu atom and 2 H on its O atoms is metastable by about 0.8 eV. RPBE and rev-vdW-DF2 are less sure here. Its own record lists a doubt.", "r²SCAN+rVV10": -0.35, "HSE06-D3(BJ)": 0.1, "rev-vdW-DF2": -0.65, "RPBE": -0.45}, {"member": "PMe₃", "note": "[Cu with 2 Cl, 2 H] + PMe₃ → [Cu with 2 Cl and 1 PMe₃, 2 H]. With 2 Cl and 1 PMe₃, the Cu atom has moved 6.0 Å from its site, and is already partly removed. On the surface the Cu ion changes its valence. PMe₃ is trimethylphosphine. By a learned potential, the surface with 2 Cl and 1 PMe₃ on its Cu atom and 2 H on its O atoms is metastable by about 1.3 eV. RPBE and rev-vdW-DF2 are less sure here. Its own record lists a doubt.", "r²SCAN+rVV10": -1.04, "HSE06-D3(BJ)": -0.8, "RPBE": -0.63}, {"member": "TMEDA", "note": "[Cu with 2 Cl, 2 H] + TMEDA → [Cu with 2 Cl and 1 TMEDA, 2 H]. In r²SCAN+rVV10 another spin of the surface lies within 0.3 eV, which the other methods didn't calculate and may prefer. With 2 Cl and 1 TMEDA, the Cu atom has moved 2.3 Å from its site, and is already partly removed. TMEDA is tetramethylethylenediamine. By a learned potential, the surface with 2 Cl and 1 TMEDA on its Cu atom and 2 H on its O atoms is metastable by about 0.6 eV. RPBE and rev-vdW-DF2 are less sure here. Its own record lists a doubt.", "r²SCAN+rVV10": -1.26, "HSE06-D3(BJ)": -1.09, "rev-vdW-DF2": -1.12}]}, {"quantity": "the energy for the atom to leave with its ligands, in eV", "methods_and_checks": ["A model of a step in thermal atomic layer etching. Materials and reagents are varied systematically, so this pair needn't be a known or workable etch. Each value is the energy of its equation's right side less the left, so a large positive one is a very unfavourable step. What isn't in square brackets is a gas. Each gas is the one written molecule, though some would condense or form dimers, as those of Al and Ga do strongly. Plane-wave PAW DFT, with no zero-point terms. Learned potentials proposed the structures, r²SCAN+rVV10 converged them, and any other method is a single point on those. RPBE has no dispersion term, so can put a state that dispersion binds, as it does a large adsorbed molecule, far too high. This sort of step hasn't been checked against measurements on surfaces. With two or more ligands on the atom, one search alone can miss a far lower form. "], "members": [{"member": "NH₃", "note": "[Cu with 2 Cl and 1 NH₃, 2 H] → [vacancy, 2 H] + CuCl₂(NH₃). With 2 Cl and 1 NH₃, the Cu atom has moved 6.1 Å from its site, and is already partly removed. By a learned potential, the surface with 2 Cl and 1 NH₃ on its Cu atom and 2 H on its O atoms is metastable by about 0.8 eV. RPBE and rev-vdW-DF2 are less sure here. Its own record lists a doubt.", "r²SCAN+rVV10": 2.69, "HSE06-D3(BJ)": 1.84, "rev-vdW-DF2": 2.65, "RPBE": 1.44}, {"member": "PMe₃", "note": "[Cu with 2 Cl and 1 PMe₃, 2 H] → [vacancy, 2 H] + CuCl₂(PMe₃). With 2 Cl and 1 PMe₃, the Cu atom has moved 6.0 Å from its site, and is already partly removed. On the surface the Cu ion changes its valence. By a learned potential, the surface with 2 Cl and 1 PMe₃ on its Cu atom and 2 H on its O atoms is metastable by about 1.3 eV. RPBE and rev-vdW-DF2 are less sure here. Its own record lists a doubt.", "r²SCAN+rVV10": 2.76, "HSE06-D3(BJ)": 2.22, "rev-vdW-DF2": 2.51}, {"member": "TMEDA", "note": "[Cu with 2 Cl and 1 TMEDA, 2 H] → [vacancy, 2 H] + CuCl₂(TMEDA). In r²SCAN+rVV10 another spin of the surface lies within 0.3 eV, which the other methods didn't calculate and may prefer. With 2 Cl and 1 TMEDA, the Cu atom has moved 2.3 Å from its site, and is already partly removed. By a learned potential, the surface with 2 Cl and 1 TMEDA on its Cu atom and 2 H on its O atoms is metastable by about 0.6 eV. RPBE and rev-vdW-DF2 are less sure here. Its own record lists a doubt.", "r²SCAN+rVV10": 2.92, "HSE06-D3(BJ)": 2.48, "rev-vdW-DF2": 2.53}]}, {"quantity": "the energy of the whole removal from this site, in eV", "methods_and_checks": ["A model of a step in thermal atomic layer etching. Materials and reagents are varied systematically, so this pair needn't be a known or workable etch. Each value is the energy of its equation's right side less the left, so a large positive one is a very unfavourable step. What isn't in square brackets is a gas. Each gas is the one written molecule, though some would condense or form dimers, as those of Al and Ga do strongly. Plane-wave PAW DFT, with no zero-point terms. Learned potentials proposed the structures, r²SCAN+rVV10 converged them, and any other method is a single point on those. RPBE has no dispersion term, so can put a state that dispersion binds, as it does a large adsorbed molecule, far too high. This sort of step hasn't been checked against measurements on surfaces. With two or more ligands on the atom, one search alone can miss a far lower form. "], "members": [{"member": "NH₃", "note": "[surface] + 2 HCl + NH₃ → [vacancy, 2 H] + CuCl₂(NH₃). RPBE and rev-vdW-DF2 are less sure here. Its own record lists a doubt.", "r²SCAN+rVV10": -1.68, "HSE06-D3(BJ)": -1.92, "rev-vdW-DF2": -1.22}, {"member": "PMe₃", "note": "[surface] + 2 HCl + PMe₃ → [vacancy, 2 H] + CuCl₂(PMe₃). RPBE and rev-vdW-DF2 are less sure here. Its own record lists a doubt.", "r²SCAN+rVV10": -2.3, "HSE06-D3(BJ)": -2.44, "rev-vdW-DF2": -1.84, "RPBE": -1.9}, {"member": "TMEDA", "note": "[surface] + 2 HCl + TMEDA → [vacancy, 2 H] + CuCl₂(TMEDA). RPBE and rev-vdW-DF2 are less sure here. Its own record lists a doubt.", "r²SCAN+rVV10": -2.36, "HSE06-D3(BJ)": -2.48, "rev-vdW-DF2": -1.8, "RPBE": -1.5}]}, {"quantity": "the energy of the whole removal from the bulk crystal, in eV", "methods_and_checks": ["A model of a step in thermal atomic layer etching. Materials and reagents are varied systematically, so this pair needn't be a known or workable etch. Each value is the energy of its equation's right side less the left, so a large positive one is a very unfavourable step. What isn't in square brackets is a gas. Each gas is the one written molecule, though some would condense or form dimers, as those of Al and Ga do strongly. Plane-wave PAW DFT, with no zero-point terms. Learned potentials proposed the structures, r²SCAN+rVV10 converged them, and any other method is a single point on those. RPBE has no dispersion term, so can put a state that dispersion binds, as it does a large adsorbed molecule, far too high. This sort of step hasn't been checked against measurements on surfaces. With two or more ligands on the atom, one search alone can miss a far lower form. "], "members": [{"member": "NH₃", "note": "[Cu's share of the crystal] + 2 HCl + NH₃ → CuCl₂(NH₃) + H₂O. Its own record lists a doubt.", "r²SCAN+rVV10": -0.69, "HSE06-D3(BJ)": -0.84, "rev-vdW-DF2": -0.77, "RPBE": -1.34}, {"member": "PMe₃", "note": "[Cu's share of the crystal] + 2 HCl + PMe₃ → CuCl₂(PMe₃) + H₂O. Its own record lists a doubt.", "r²SCAN+rVV10": -1.31, "HSE06-D3(BJ)": -1.36, "rev-vdW-DF2": -1.39, "RPBE": -1.84}, {"member": "TMEDA", "note": "[Cu's share of the crystal] + 2 HCl + TMEDA → CuCl₂(TMEDA) + H₂O. Its own record lists a doubt.", "r²SCAN+rVV10": -1.37, "HSE06-D3(BJ)": -1.39, "rev-vdW-DF2": -1.36, "RPBE": -1.44}], "agreement": {"margin": 0.03, "all methods but RPBE": {"on_each_member's_sign": {"agree": 3, "disagree": 0}, "on_each_pair's_order": {"agree": 2, "disagree": 0, "too_close_to_tell": 1}}, "all methods": {"on_each_member's_sign": {"agree": 3, "disagree": 0}, "on_each_pair's_order": {"agree": 2, "disagree": 1}}, "HSE06-D3(BJ) against r²SCAN+rVV10": {"on_each_member's_sign": {"agree": 3, "disagree": 0}, "on_each_pair's_order": {"agree": 2, "disagree": 0, "too_close_to_tell": 1}, "mean_difference": -0.0733, "mean_absolute_difference_as_percent_of_the_mean_size": 6.5, "mean_absolute_difference_in_changes_between_members_as_percent_of_their_mean_size": 19.1}, "rev-vdW-DF2 against r²SCAN+rVV10": {"on_each_member's_sign": {"agree": 3, "disagree": 0}, "on_each_pair's_order": {"agree": 2, "disagree": 0, "too_close_to_tell": 1}, "mean_difference": -0.05, "mean_absolute_difference_as_percent_of_the_mean_size": 5.0, "mean_absolute_difference_in_changes_between_members_as_percent_of_their_mean_size": 13.2}, "RPBE against r²SCAN+rVV10": {"on_each_member's_sign": {"agree": 3, "disagree": 0}, "on_each_pair's_order": {"agree": 2, "disagree": 1}, "mean_difference": -0.417, "mean_absolute_difference_as_percent_of_the_mean_size": 37.1, "mean_absolute_difference_in_changes_between_members_as_percent_of_their_mean_size": 85.3}}}]}